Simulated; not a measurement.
{"material": "F-43m BN(110) on P2₁/c SrBiO₃(10-1)", "family": "junctions of semiconductors and insulators", "design": {"substrate": "SrBiO3", "film": "BN F-43m", "fit": 1}, "method": "One abrupt interface between two stoichiometric slabs in vacuum, at 0 K, with the film strained to the substrate. Indices are on the axes of each space group's standard setting. Each crystal was relaxed beforehand in r²SCAN+rVV10 in VASP. The learned potential PET-MAD ranked its faces and endings, and with D3 chose the arrangement, and but for magnetic metals and some other magnets set the film's thinning and inner displacements and each slab's far face, which DFT holds as they are. r²SCAN+rVV10 in our DFT code (PAW, 480 eV, dipole correction) relaxed up to 6 Å on each side of the interface, and the same atoms of each slab alone, for up to three pairs of endings. The values are those of the pair with the highest work of separation less the cost of its two cuts, which is the potential's less what the bare slabs gain in DFT. Band edges are those of the unstrained bulk crystals in HSE06, plus any spin–orbit shift from r²SCAN in VASP, lined up by the atoms' potentials in each slab's middle, and followed to the interface along any field there.", "check_against_measurements": {"summary": "The valence offsets were compared with published measurements on 103 pairs, whatever face was measured, and the conduction offsets on 40, many of them derived from measured gaps. They were 0.91 and 0.93 eV off (root mean square). Half of the valence offsets were within 0.38 eV, but 19 missed by over 1 eV, and the worst by 3.9 eV. Sorted afterwards, those with a face that is said to be made neutral by a partly filled plane, or with a warning of a field, did no better than predicting no change, and those with a gap of over 6 eV were about 1.2 eV off. The work and the dipole are unchecked. About a fifth of the library was added after this comparison: most of its magnets, ordered alloys and semimetals, every crystal of over 24 atoms, and those with Pr, Nd or a noble gas.", "properties": {"valence offset": {"bar": "missed, with a mean error in a change of 0.92 eV, against a bar of 0.35 and 1.76 for predicting no change", "least_change_taken_as_resolved": "0.95 eV"}, "conduction offset": {"bar": "missed, with a mean error in a change of 0.70 eV, against a bar of 0.35 and 1.42 for predicting no change", "least_change_taken_as_resolved": "0.95 eV"}}}, "known_limit": "Our DFT code often warns that a k-mesh, which is shifted off Γ, lacks the crystal's symmetry. For 107 bulk crystals with that warning, the HSE06 gaps were within 0.1 eV of VASP's. Its effect on the slabs is untested.", "warnings": ["Spin–orbit coupling may close or invert SrBiO₃'s gap, which these edges don't allow for, so they may be out by a few tenths of an eV.", "Nothing tests how far the two crystals would react in time, or whether this interface could be grown. Other faces, endings or oxygen contents can give very different values."], "substrate": {"formula": "SrBiO3", "space_group": "P2_1/c", "lattice_lengths_A": [5.937, 6.121, 10.35], "face": "(10-1)", "cells_in_the_ending": 1, "outer_planes_before_relaxing": "O₂, O at 0.6 Å, Sr₂Bi₂ at 1.3 Å, O at 1.9 Å", "on_the_relaxed_bare_face": "each element's outermost atom lies at a depth of 0.0 Å for O, 0.6 Å for Sr and 0.7 Å for Bi", "hse06_gap_eV": 1.09, "r2scan_rvv10_gap_without_spin_orbit_coupling_eV": 0.68, "spin_orbit_coupling_included": true, "bare_ionisation_energy_eV": 4.86, "bare_electron_affinity_eV": 3.77}, "film": {"formula": "BN", "space_group": "F-43m", "lattice_lengths_A": [3.611, 3.611, 3.611], "face": "(110)", "cells_in_the_ending": 1, "outer_planes_before_relaxing": "BN, BN at 1.3 Å, BN at 2.6 Å", "on_the_relaxed_bare_face": "each element's outermost atom lies at a depth of 0.0 Å for N and 0.2 Å for B", "note": "The lattice lengths are the unstrained crystal's, and the bare levels the strained film's.", "hse06_gap_eV": 5.79, "r2scan_rvv10_gap_without_spin_orbit_coupling_eV": 4.96, "spin_orbit_coupling_included": false, "bare_ionisation_energy_eV": 7.87, "bare_electron_affinity_eV": 2.07}, "fit": "6 cells of BN(110) on 1 of SrBiO₃(10-1), with [1-1-1] along [010], in 51.9 Å² and 212 atoms; the film is strained by −2.1% and −4.1% in the plane and +0.8% along its normal", "values": {"valence_offset_eV": -0.52, "conduction_offset_eV": 4.18, "work_of_separation_J_per_m2": 1.82, "shortest_distance_across_A": 1.5, "interface_dipole_eV": 2.49, "alignment": "straddling (type I), with the lower conduction edge in SrBiO₃ and the higher valence edge in SrBiO₃"}, "standard_errors": {}, "definitions": {"valence_offset_eV": "The film's valence edge less the substrate's.", "conduction_offset_eV": "The film's conduction edge less the substrate's.", "work_of_separation_J_per_m2": "The energy to part the interface into two relaxed slabs, with the film still strained.", "shortest_distance_across_A": "The shortest distance between an atom of the substrate and one of the film.", "interface_dipole_eV": "How far joining raises the film's levels against the substrate's, from where a common vacuum level puts them."}, "search": ["the learned potential PET-MAD, with D3's dispersion, relaxed 64 placings of 2 pairs of endings, and has a work of separation of 2.22 J/m² for this one", "SrBiO₃ ends, before relaxing and in one cell of its face, in O₂, O at 0.6 Å, Sr₂Bi₂ at 1.3 Å, O at 1.9 Å", "BN ends, before relaxing and in one cell of its face, in BN, BN at 1.3 Å, BN at 2.6 Å"], "other_endings": ["in the same DFT with SrBiO₃ ending in O, O at 0.6 Å, O at 1.2 Å, Sr₂Bi₂ at 1.9 Å (the cut goes through a plane of O₂, and leaves it partly filled, with O), which ranks 0.45 J/m² behind: valence offset −0.41 eV, conduction offset +4.29 eV, dipole +2.28 eV and work of separation 1.38 J/m², with a bare ionisation energy of 5.18 eV for SrBiO₃ and B–O nearest across (its joined cell's furthest atom, of O, moved 1.03 Å; less sure, for next to no gap in the joined cell)"], "bonding": "shortest distance across 1.50 Å (B–O, the film's atom first); contacts within 1.17 times their covalent radii and 0.7 Å of both atoms' shortest: B–O 5.8 per nm² at 1.50 Å, N–Bi 3.9 per nm² at 2.38–2.41 Å, N–Sr 7.7 per nm² at 2.63–2.86 Å, B–Sr 1.9 per nm² at 3.15 Å", "structure": {"cell_A": [[6.121, 0.0, 0.0], [0.0, 8.479, 0.0], [0.0, 0.0, 50.4]], "symbols": "O O O Sr Bi Bi Sr O O O O O O Sr Bi Bi Sr O O O O O O Sr Bi Bi Sr O O O O O O Sr Bi Bi Sr O O O O O O Sr Bi Bi Sr O O O O O O Sr Bi Bi Sr O O O O O O Sr Bi Bi Sr O O O O O O Sr Bi Bi Sr O O O B N B N B N B N B N B N B N B N B N B N B N B N B N B N B N B N B N B N B N B N B N B N B N B N B N B N B N B N B N B N B N B N B N B N B N B N B N B N B N B N B N B N B N B N B N B N B N B N B N B N B N B N B N B N B N B N B N B N B N B N B N B N B N B N B N B N", "substrate_atoms": 80, "positions_from_the_learned_potential_A": [[0.7, 8.38, 6.76], [0.89, 4.29, 6.92], [3.13, 2.19, 7.09], [5.74, 6.35, 7.62], [2.75, 4.16, 7.75], [2.61, 0.01, 7.48], [5.75, 2.08, 7.31], [3.15, 6.23, 7.83], [4.71, 3.96, 8.69], [4.91, 0.44, 8.97], [2.04, 3.9, 9.66], [1.91, 0.31, 9.49], [0.26, 6.44, 9.97], [3.41, 2.02, 10.52], [0.01, 8.47, 10.55], [6.11, 4.21, 10.57], [2.78, 6.35, 10.6], [5.94, 2.01, 11.19], [4.36, 7.99, 11.68], [4.23, 4.68, 11.82], [1.17, 8.04, 12.29], [1.3, 4.73, 12.43], [2.8, 2.22, 12.92], [5.81, 6.37, 13.46], [3.06, 4.24, 13.54], [3.06, 8.48, 13.54], [0.31, 2.11, 13.61], [3.32, 6.26, 14.15], [4.82, 3.75, 14.64], [4.95, 0.44, 14.79], [1.89, 3.8, 15.26], [1.76, 0.49, 15.4], [0.26, 6.46, 15.89], [3.37, 2.13, 16.43], [0.0, 8.48, 16.51], [0.0, 4.24, 16.51], [2.75, 6.35, 16.58], [5.87, 2.02, 17.12], [4.36, 7.99, 17.61], [4.23, 4.68, 17.76], [1.17, 8.04, 18.22], [1.3, 4.73, 18.37], [2.8, 2.22, 18.86], [5.81, 6.37, 19.4], [3.06, 4.24, 19.47], [3.06, 8.48, 19.47], [0.31, 2.11, 19.55], [3.32, 6.26, 20.09], [4.82, 3.75, 20.58], [4.95, 0.44, 20.72], [1.89, 3.8, 21.19], [1.76, 0.49, 21.34], [0.26, 6.46, 21.83], [3.37, 2.13, 22.36], [0.0, 8.48, 22.44], [0.0, 4.24, 22.44], [2.75, 6.35, 22.52], [5.87, 2.02, 23.06], [4.36, 7.99, 23.55], [4.23, 4.68, 23.69], [1.17, 8.04, 24.16], [1.32, 4.75, 24.26], [2.8, 2.22, 24.77], [5.83, 6.34, 25.35], [3.04, 4.24, 25.4], [3.04, 0.04, 25.42], [0.28, 2.11, 25.47], [3.33, 6.28, 26.01], [4.83, 3.81, 26.5], [4.8, 0.6, 26.72], [1.81, 3.87, 27.06], [1.65, 0.45, 27.06], [0.14, 6.44, 27.91], [3.0, 2.02, 28.38], [5.97, 0.0, 28.41], [5.9, 4.26, 28.4], [2.76, 6.22, 28.4], [0.1, 2.31, 29.27], [3.96, 8.27, 29.32], [3.96, 4.14, 29.34], [1.58, 0.55, 43.4], [2.22, 7.78, 43.64], [1.68, 7.05, 42.36], [0.16, 7.06, 42.34], [5.76, 6.35, 41.01], [2.19, 7.76, 41.03], [1.69, 7.06, 39.75], [0.15, 7.05, 39.75], [1.69, 0.7, 38.46], [2.2, 7.76, 38.46], [1.69, 7.06, 37.18], [0.15, 7.05, 37.18], [5.77, 6.35, 35.89], [2.2, 7.76, 35.89], [1.69, 7.06, 34.6], [0.15, 7.05, 34.6], [5.76, 6.34, 33.35], [2.19, 7.75, 33.32], [1.68, 7.04, 32.02], [0.15, 7.04, 32.07], [5.64, 6.22, 31.0], [2.17, 7.73, 30.75], [1.58, 4.78, 43.4], [2.22, 3.54, 43.64], [1.68, 2.82, 42.36], [0.16, 2.82, 42.34], [5.76, 2.11, 41.01], [2.19, 3.52, 41.03], [1.69, 2.82, 39.75], [0.15, 2.81, 39.75], [1.69, 4.94, 38.46], [2.2, 3.52, 38.46], [1.69, 2.82, 37.18], [0.15, 2.81, 37.18], [5.77, 2.11, 35.89], [2.2, 3.52, 35.89], [1.69, 2.82, 34.6], [0.15, 2.81, 34.6], [5.76, 2.11, 33.3], [2.19, 3.51, 33.32], [1.67, 2.81, 31.98], [0.16, 2.8, 32.0], [5.7, 2.0, 30.6], [2.19, 3.54, 30.75], [3.62, 7.61, 43.4], [4.26, 6.36, 43.64], [3.72, 5.64, 42.36], [2.2, 5.65, 42.34], [1.68, 4.94, 41.01], [4.23, 6.34, 41.03], [3.73, 5.64, 39.75], [2.2, 5.64, 39.75], [3.73, 7.76, 38.46], [4.24, 6.34, 38.46], [3.73, 5.64, 37.18], [2.2, 5.64, 37.18], [1.69, 4.94, 35.89], [4.24, 6.34, 35.89], [3.73, 5.64, 34.6], [2.2, 5.64, 34.6], [1.69, 4.92, 33.35], [4.23, 6.35, 33.33], [3.74, 5.65, 32.01], [2.21, 5.64, 32.05], [1.59, 4.77, 31.02], [4.26, 6.37, 30.77], [3.62, 3.37, 43.4], [4.26, 2.12, 43.64], [3.72, 1.4, 42.36], [2.2, 1.41, 42.34], [1.68, 0.7, 41.01], [4.23, 2.1, 41.03], [3.73, 1.41, 39.75], [2.2, 1.4, 39.75], [3.73, 3.52, 38.46], [4.24, 2.1, 38.46], [3.73, 1.41, 37.18], [2.2, 1.4, 37.18], [1.69, 0.7, 35.89], [4.24, 2.1, 35.89], [3.73, 1.41, 34.6], [2.2, 1.4, 34.6], [1.68, 0.7, 33.34], [4.23, 2.11, 33.32], [3.74, 1.42, 31.96], [2.2, 1.39, 32.03], [1.56, 0.5, 31.02], [4.22, 2.12, 30.75], [5.66, 6.2, 43.4], [0.18, 4.95, 43.64], [5.76, 4.23, 42.36], [4.24, 4.23, 42.34], [3.72, 3.52, 41.01], [0.15, 4.93, 41.03], [5.77, 4.23, 39.75], [4.24, 4.22, 39.75], [5.77, 6.35, 38.46], [0.15, 4.93, 38.46], [5.77, 4.23, 37.18], [4.24, 4.22, 37.18], [3.73, 3.52, 35.89], [0.15, 4.93, 35.89], [5.77, 4.23, 34.6], [4.24, 4.22, 34.6], [3.73, 3.52, 33.3], [0.16, 4.92, 33.32], [5.74, 4.19, 32.02], [4.24, 4.24, 32.01], [3.69, 3.51, 30.63], [0.2, 4.98, 30.74], [5.66, 1.96, 43.4], [0.18, 0.71, 43.64], [5.76, 8.47, 42.36], [4.24, 8.47, 42.34], [3.72, 7.76, 41.01], [0.15, 0.69, 41.03], [5.77, 8.47, 39.75], [4.24, 8.46, 39.75], [5.77, 2.11, 38.46], [0.15, 0.69, 38.46], [5.77, 8.47, 37.18], [4.24, 8.46, 37.18], [3.73, 7.76, 35.89], [0.15, 0.69, 35.89], [5.77, 8.47, 34.6], [4.24, 8.46, 34.6], [3.72, 7.77, 33.3], [0.15, 0.69, 33.33], [5.72, 8.45, 32.04], [4.22, 8.48, 32.01], [3.69, 7.75, 30.64], [0.16, 0.64, 30.82]], "relaxed_positions_A": [[0.7, 8.38, 6.76], [0.89, 4.29, 6.92], [3.13, 2.19, 7.09], [5.74, 6.35, 7.62], [2.75, 4.16, 7.75], [2.61, 0.01, 7.48], [5.75, 2.08, 7.31], [3.15, 6.23, 7.83], [4.71, 3.96, 8.69], [4.91, 0.44, 8.97], [2.04, 3.9, 9.66], [1.91, 0.31, 9.49], [0.26, 6.44, 9.97], [3.41, 2.02, 10.52], [0.01, 8.47, 10.55], [6.11, 4.21, 10.57], [2.78, 6.35, 10.6], [5.94, 2.01, 11.19], [4.36, 7.99, 11.68], [4.23, 4.68, 11.82], [1.17, 8.04, 12.29], [1.3, 4.73, 12.43], [2.8, 2.22, 12.92], [5.81, 6.37, 13.46], [3.06, 4.24, 13.54], [3.06, 8.48, 13.54], [0.31, 2.11, 13.61], [3.32, 6.26, 14.15], [4.82, 3.75, 14.64], [4.95, 0.44, 14.79], [1.89, 3.8, 15.26], [1.76, 0.49, 15.4], [0.26, 6.46, 15.89], [3.37, 2.13, 16.43], [0.0, 8.48, 16.51], [0.0, 4.24, 16.51], [2.75, 6.35, 16.58], [5.87, 2.02, 17.12], [4.36, 7.99, 17.61], [4.23, 4.68, 17.76], [1.17, 8.04, 18.22], [1.3, 4.73, 18.37], [2.8, 2.22, 18.86], [5.81, 6.37, 19.4], [3.06, 4.24, 19.47], [3.06, 8.48, 19.47], [0.31, 2.11, 19.55], [3.32, 6.26, 20.09], [4.82, 3.75, 20.58], [4.95, 0.44, 20.72], [1.89, 3.8, 21.19], [1.76, 0.49, 21.34], [0.26, 6.46, 21.83], [3.37, 2.13, 22.36], [0.0, 8.48, 22.44], [0.0, 4.24, 22.44], [2.75, 6.35, 22.52], [5.87, 2.02, 23.06], [4.36, 7.99, 23.55], [4.23, 4.68, 23.69], [1.17, 8.04, 24.16], [1.34, 4.78, 24.24], [2.79, 2.22, 24.75], [5.85, 6.32, 25.37], [3.06, 4.23, 25.38], [3.04, 0.01, 25.4], [0.29, 2.15, 25.48], [3.34, 6.29, 26.01], [4.87, 3.87, 26.43], [4.82, 0.68, 26.77], [1.85, 3.84, 27.01], [1.54, 0.44, 27.2], [0.15, 6.53, 27.96], [3.05, 2.02, 28.34], [5.95, 0.05, 28.42], [5.94, 4.26, 28.4], [2.79, 6.16, 28.41], [0.1, 2.22, 29.16], [4.02, 8.23, 29.24], [4.01, 4.08, 29.27], [1.62, 0.47, 43.34], [2.27, 7.7, 43.58], [1.73, 6.98, 42.3], [0.21, 6.99, 42.28], [5.81, 6.28, 40.95], [2.24, 7.68, 40.97], [1.73, 6.98, 39.69], [0.2, 6.98, 39.69], [1.73, 0.63, 38.4], [2.24, 7.68, 38.4], [1.73, 6.98, 37.11], [0.2, 6.98, 37.12], [5.81, 6.28, 35.83], [2.24, 7.68, 35.83], [1.73, 6.98, 34.54], [0.2, 6.98, 34.54], [5.8, 6.27, 33.29], [2.24, 7.68, 33.25], [1.73, 6.98, 31.95], [0.2, 6.98, 31.99], [5.7, 6.16, 30.93], [2.23, 7.67, 30.65], [1.62, 4.71, 43.34], [2.27, 3.46, 43.58], [1.73, 2.74, 42.3], [0.21, 2.75, 42.28], [5.81, 2.04, 40.95], [2.24, 3.44, 40.97], [1.73, 2.74, 39.69], [0.2, 2.74, 39.69], [1.73, 4.86, 38.4], [2.24, 3.44, 38.4], [1.73, 2.74, 37.11], [0.2, 2.74, 37.12], [5.81, 2.04, 35.83], [2.24, 3.44, 35.83], [1.73, 2.74, 34.54], [0.2, 2.74, 34.54], [5.8, 2.04, 33.23], [2.24, 3.44, 33.25], [1.71, 2.74, 31.91], [0.2, 2.72, 31.91], [5.73, 1.95, 30.56], [2.24, 3.47, 30.66], [3.67, 7.54, 43.34], [4.31, 6.29, 43.58], [3.77, 5.57, 42.3], [2.25, 5.57, 42.28], [1.73, 4.86, 40.95], [4.28, 6.27, 40.97], [3.77, 5.57, 39.69], [2.24, 5.56, 39.69], [3.77, 7.69, 38.4], [4.28, 6.27, 38.4], [3.77, 5.57, 37.11], [2.24, 5.56, 37.12], [1.73, 4.86, 35.83], [4.28, 6.27, 35.83], [3.77, 5.57, 34.54], [2.24, 5.56, 34.54], [1.73, 4.85, 33.29], [4.28, 6.27, 33.26], [3.79, 5.57, 31.94], [2.26, 5.58, 31.97], [1.65, 4.71, 30.96], [4.32, 6.31, 30.68], [3.67, 3.3, 43.34], [4.31, 2.05, 43.58], [3.77, 1.33, 42.3], [2.25, 1.33, 42.28], [1.73, 0.62, 40.95], [4.28, 2.03, 40.97], [3.77, 1.33, 39.69], [2.24, 1.32, 39.69], [3.77, 3.45, 38.4], [4.28, 2.03, 38.4], [3.77, 1.33, 37.11], [2.24, 1.32, 37.12], [1.73, 0.63, 35.83], [4.28, 2.03, 35.83], [3.77, 1.33, 34.54], [2.24, 1.32, 34.54], [1.73, 0.62, 33.28], [4.28, 2.03, 33.25], [3.79, 1.36, 31.9], [2.24, 1.32, 31.96], [1.64, 0.44, 30.94], [4.26, 2.05, 30.67], [5.71, 6.12, 43.34], [0.23, 4.88, 43.58], [5.81, 4.16, 42.3], [4.29, 4.16, 42.28], [3.77, 3.45, 40.95], [0.2, 4.86, 40.97], [5.81, 4.16, 39.69], [4.28, 4.15, 39.69], [5.81, 6.28, 38.4], [0.2, 4.86, 38.4], [5.81, 4.16, 37.11], [4.28, 4.15, 37.12], [3.77, 3.45, 35.83], [0.2, 4.86, 35.83], [5.81, 4.16, 34.54], [4.28, 4.15, 34.54], [3.77, 3.45, 33.23], [0.2, 4.85, 33.26], [5.79, 4.12, 31.96], [4.29, 4.17, 31.94], [3.75, 3.45, 30.6], [0.25, 4.92, 30.67], [5.71, 1.89, 43.34], [0.23, 0.64, 43.58], [5.81, 8.39, 42.3], [4.29, 8.4, 42.28], [3.77, 7.69, 40.95], [0.2, 0.62, 40.97], [5.81, 8.4, 39.69], [4.28, 8.39, 39.69], [5.81, 2.04, 38.4], [0.2, 0.62, 38.4], [5.81, 8.4, 37.11], [4.28, 8.39, 37.12], [3.77, 7.69, 35.83], [0.2, 0.62, 35.83], [5.81, 8.4, 34.54], [4.28, 8.39, 34.54], [3.77, 7.7, 33.24], [0.2, 0.62, 33.26], [5.78, 8.38, 31.98], [4.28, 8.41, 31.94], [3.76, 7.69, 30.61], [0.23, 0.57, 30.71]], "largest_force_eV_per_A": 0.169}, "run_times": ["structure search with the learned potential PET-MAD and D3 (212 atoms): 1,353 s on 16 vCPUs (AMD EPYC).", "r²SCAN+rVV10 potentials and edges of a bulk crystal in our DFT code, 2 runs (2 to 20 atoms): 5 to 9 s each on 16 vCPUs (AMD EPYC).", "HSE06 band edges of a bulk crystal in our DFT code (20 atoms): 9 s on 60 vCPUs (AMD EPYC).", "HSE06 band edges of a bulk crystal in our DFT code (2 atoms): 6 s on 16 vCPUs (AMD EPYC).", "r²SCAN+rVV10 relaxation of a slab in our DFT code, 7 runs (80 to 212 atoms): 57 to 1,472 s each on 16 vCPUs (AMD EPYC, Intel Xeon).", "r²SCAN+rVV10 single point of a slab in our DFT code, 5 runs (80 to 212 atoms): 45 to 422 s each on 16 vCPUs (AMD EPYC, Intel Xeon)."]}